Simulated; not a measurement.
{"formula": "NaRa2ReO6", "space_group": "Fm-3m", "property": "band gap", "method": {"name": "HSE06, without phonons or spin–orbit coupling, but for the values that name the coupling", "program": "dft", "known_error": "In our tests on 25 oxides of early transition metals to which it gave 2 to 4 eV, HSE06 missed the measured gap, mostly an edge of absorption, by 0.4 eV on average, and was usually too wide."}, "notes": ["The change that spin–orbit coupling makes to the gap is from HSE06 made self-consistent with it.", "The remaining notes are on the crystal's structure and ground state.", "Nearly all the compounds of Ra from which the hull is built are copies of like elements' compounds, so a missing competing phase is likelier than usual."], "structure": {"cell": {"a": 8.432}, "sites": [["Na", "4a", 0, 0, 0], ["Ra", "8c", 0.25, 0.25, 0.25], ["Re", "4b", 0.5, 0.5, 0.5], ["O", "24e", 0.2769, 0, 0]], "relaxed_in": "r²SCAN", "starting_structure": "a guess, made by putting other elements into another crystal's structure, with its cell estimated from like compounds, by learned potentials and a fit to DFT's volumes"}, "values": {"band_gap_eV": 3.35, "gap_type": "indirect, but nearly direct", "valence_top_at": "Γ", "conduction_bottom_at": "X", "least_direct_gap_eV": 3.37, "least_direct_gap_at": "X", "band_gap_with_spin_orbit_eV": 3.32, "least_direct_gap_with_spin_orbit_eV": 3.35}, "ground_state": {"method": "r²SCAN", "program": "dft", "energy_above_hull_meV_per_atom": 0, "band_gap_eV": 2.41, "band_gap_with_spin_orbit_eV": 2.38, "magnetic_order": "none"}, "run_times": {"this_property": ["HSE06 single point (10 atoms, 4×4×4 k-mesh): 11 s on 16 vCPUs (Intel Xeon).", "HSE06 single point with band energies (10 atoms, 3×3×3 k-mesh, bands at 1 k-point): 4 s on 16 vCPUs (AMD EPYC).", "HSE06+SOC single point with band energies (10 atoms, 3×3×3 k-mesh, bands at 1 k-point): 70 s on 32 vCPUs (AMD EPYC).", "Together these used 41 vCPU-minutes."]}}